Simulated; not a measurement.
{"property": "nucleation of a metal on a surface: a small cluster", "metal": "Ta", "atoms": 3, "substrate": "Ru(0001), with a quarter layer of O in hcp hollows (2×2)", "series": ["Ta clusters on Ru(0001), with a quarter layer of O in hcp hollows (2×2), by the number of atoms", "Clusters of 3 atoms on Ru(0001), with a quarter layer of O in hcp hollows (2×2), by the metal", "Clusters of 3 Ta atoms, by the substrate"], "slab": "The slab was cut from the bulk crystal, with 4 atomic layers. The lowest 2 are held at the bulk's places. Its cell has 68 atoms.", "method": "Plane-wave PAW DFT, with a dipole correction, a 3×3 k-mesh and 0.15 eV of Gaussian smearing, from which the energies are extrapolated to none. r²SCAN+rVV10 (cutoff 570 eV) chose the structures. RPBE (510 eV) and PBEsol (510 eV) relaxed those again wherever they give a value, with no wider search. All are on r²SCAN+rVV10's lattice. In the DFT code each final energy had a search for lower electronic states with collinear spins, which doesn't try every magnetic order. There is no spin–orbit, zero-point or thermal term, and no vibrations were calculated. The free atom is in each method's lowest state, which needn't be the real atom's.", "search": "The learned potentials PET-MAD-S v1.6.0 and PET-OMat-S v1.0.0 (with D3) and a third one relaxed 594 random, grown and altered starts, some of them as deep as the lone adatom, and any that split or came within 4.3 Å of its periodic image was dropped. r²SCAN+rVV10 at 450 eV on a 2×2 k-mesh shifted off Γ began to relax 16 of their low structures, and went on with 3, of which 2 had the full settings. A potential also chose some of the relaxations' steps, but every structure here ends on DFT's own forces (at most 0.06 eV/Å, or 0.08 in the other relaxed methods). The lone adatom was relaxed from a structure that another search had found.", "definitions": "On the learned potentials most of this metal's clusters break bonds of this surface, so flat and heaped ones aren't compared. The energies are of the lowest structure that was met by relaxing clusters onto the surface, and include any reaction, so the binding against free atoms is only a lower bound. A positive binding is a gain.", "known_errors": "This method missed our own marks against measurements. In r²SCAN+rVV10, dimers' binding on metals had a median error of 47% (0.09 eV; always guessing the measured median gives 34%), too strong in 6 of 14, with the right sign in 10 of 11 changes over 0.1 eV. Lone atoms' binding, nearly all on metals, had a median error of 26% (0.53 eV; always guessing the measured median gives 15%), too strong in 21 of 26, with the right sign in 48 of 62 changes over 0.1 eV. Whether the flat cluster of six is the lower gave the observed wetting in 50 of 59 pairs, and wrongly said 'wets' in 9 and 'does not wet' in 0, while guessing that metals alone are wetted gets 50. No nitride, silica or passivated face was among these. A search of twice the effort from another seed, on 5 random pairs of this sort, ended over 0.1 eV lower for 3 of 10 structures and as much higher for 1 (by at most 0.6 eV, or 4% of that one's binding against free atoms).", "doubts": ["Some of these results are doubtful; see the notes after them."], "energies_eV": {"binding per atom, against lone adatoms": {"r²SCAN+rVV10": 0.99, "RPBE": 0.73, "PBEsol": 1.09}, "energy per atom over the bulk metal": {"r²SCAN+rVV10": -1.73, "RPBE": -1.78, "PBEsol": -1.5}, "binding per atom, against free atoms": {"r²SCAN+rVV10": 10.03, "RPBE": 9.26, "PBEsol": 10.43}}, "agreement_on_the_sign": {"binding per atom, against lone adatoms": "all 3 methods agree"}, "structures_in_r²SCAN+rVV10": {"surface_cell_ang": [[10.79, 0.0], [-5.39, 9.34]], "lowest": {"shape": "planar", "distances_between_neighbours_ang": [3.12, 3.17], "each_atom's_nearest_in_the_slab_ang": ["O 1.83, O 1.94", "O 1.82, O 1.91, O 1.92", "O 1.93"], "heights_over_the_clean_slab's_highest_atom_but_H_ang": [0.87, 1.21, 0.7], "slab_bonds_parted": {"O–Ru": 10}, "largest_move_of_a_slab_atom_but_H_ang": 4.27, "bader_charge_e": 5.67, "atoms'_Hirshfeld_moments_muB": [0.0, 0.0, 0.0], "moment_of_the_cell_muB": 0.0, "work_function_eV": 4.93, "binding_within_the_cluster_lifted_off_and_frozen_eV": 3.55, "binding_of_that_frozen_cluster_to_the_slab_eV": 26.54, "distance_to_its_periodic_image_ang": 6.5, "atoms_from_its_middle_ang": ["Ta 2.31 1.78 -0.06", "Ta 0.37 -0.70 0.29", "Ta -2.68 -1.09 -0.23"], "nearest_slab_atoms_ang": ["O 1.36 -2.20 0.01", "O 3.94 2.63 0.04", "O 1.40 0.62 1.20", "O -1.32 -0.97 1.14", "Ru -2.72 0.52 -2.06", "Ru -1.35 -1.98 -2.07", "Ru 1.26 2.81 -2.09", "Ru 2.72 0.35 -2.09", "Ru -4.17 -2.02 -2.07", "Ru -0.04 0.41 -2.02", "Ru 4.06 2.74 -2.06", "Ru 1.35 -1.99 -2.07"]}}, "lone_adatom": {"binding_against_the_free_atom_eV": {"r²SCAN+rVV10": 9.04, "RPBE": 8.53, "PBEsol": 9.34}, "in_r²SCAN+rVV10": {"each_atom's_nearest_in_the_slab_ang": ["O 1.87, O 1.87, O 1.87"], "heights_over_the_clean_slab's_highest_atom_but_H_ang": [0.91], "slab_bonds_parted": {"O–Ru": 7}, "largest_move_of_a_slab_atom_but_H_ang": 2.92, "bader_charge_e": 2.3, "atoms'_Hirshfeld_moments_muB": [0.0], "moment_of_the_cell_muB": 0.0, "work_function_eV": 5.07}}, "free_atom's_unpaired_electrons": {"r²SCAN+rVV10": 3.0, "RPBE": 3.0, "PBEsol": 3.0}, "bulk_metal_cohesive_energy_eV": {"r²SCAN+rVV10": 8.3, "RPBE": 7.48, "PBEsol": 8.93}, "clean_slab_in_r²SCAN+rVV10": {"work_function_eV": 5.3}, "other_runs": "Those of the lone adatom, the clean slab and the other references are in this pair's record of two atoms, and each smaller cluster's in its own.", "notes_on_the_results": {"doubts": ["On the learned potentials, bonds of the slab parted under 100% of the clusters of four that were let down on it. Such structures are many, so a lower one may well have been missed, for the lone adatom too.", "The clean slab is magnetic in r²SCAN+rVV10, which may be an artefact, and the energies there include whatever of that magnetism the metal quenches."]}, "run_times": ["relaxations with a learned potential, and not DFT, 2 runs (71 atoms): 14 to 20 s each on one shared H100.", "search for a cluster's structures on the learned potential PET-MAD-S v1.6.0 (71 atoms): 1,059 s on 8 vCPUs (Intel Xeon).", "search for a cluster's structures on the learned potential PET-OMat-S v1.0.0 (71 atoms): 594 s on 8 vCPUs (Intel Xeon).", "r²SCAN+rVV10 points of a first look at a cluster, in the DFT code, 4 runs (71 atoms): 92 to 205 s each on 8 vCPUs (AMD EPYC, Intel Xeon).", "r²SCAN+rVV10 points of a first look at a cluster (first steps chosen on PET-MAD-S v1.6.0, corrected to them), in the DFT code, 3 runs (71 atoms): 100 to 204 s each on 8 vCPUs (AMD EPYC, Intel Xeon).", "r²SCAN+rVV10 points of a first look at a cluster (first steps chosen on PET-OMat-S v1.0.0, corrected to them), in the DFT code (71 atoms): 93 s on 8 vCPUs (AMD EPYC).", "r²SCAN+rVV10 points that relax a cluster, with the search for lower states (first steps chosen on PET-MAD-S v1.6.0, corrected to them), in the DFT code (71 atoms): 1,542 s on 16 vCPUs (AMD EPYC).", "r²SCAN+rVV10 points that relax a cluster, with the search for lower states, in the DFT code (71 atoms): 5,028 s on 16 vCPUs (Intel Xeon).", "search for a cluster's structures at the lone adatom's depth, on the learned potential PET-MAD-S v1.6.0, 2 runs (71 atoms): 116 to 269 s each on 16 vCPUs (AMD EPYC, Intel Xeon).", "search for a cluster's structures at the lone adatom's depth, on the learned potential PET-OMat-S v1.0.0, 2 runs (71 atoms): 67 to 107 s each on 16 vCPUs (AMD EPYC).", "r²SCAN+rVV10 points of a first look at a cluster (first steps chosen on PET-MAD-S v1.6.0, corrected to them), in the DFT code, 4 runs (71 atoms): 19 to 30 s each on one H100.", "r²SCAN+rVV10 points of a first look at a cluster (first steps chosen on PET-OMat-S v1.0.0, corrected to them), in the DFT code, 3 runs (71 atoms): 19 to 27 s each on one H100.", "RPBE points that relax a cluster, with the search for lower states (first steps chosen on PET-MAD-S v1.6.0, corrected to them), in the DFT code (71 atoms): 878 s on 16 vCPUs (Intel Xeon Platinum 8488C).", "PBEsol points that relax a cluster, with the search for lower states (first steps chosen on PET-MAD-S v1.6.0, corrected to them), in the DFT code (71 atoms): 441 s on 16 vCPUs (Intel Xeon).", "r²SCAN+rVV10 single points of a cluster lifted off its slab, with the search for lower states, in the DFT code (3 atoms): 1,011 s on 8 vCPUs (AMD EPYC 9755)."]}